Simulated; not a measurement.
{"series": "Local modes of Ge_Zr–O_i in monoclinic ZrO₂, by charge", "what_changes": "the charge", "about": "These values are gathered from the members' own records, and the series may have further members that aren't given here. A pair of members is compared in the methods that have both. The methods disagree on it if two put it in opposite orders, each by more than any stated margin, and it's otherwise too close to tell if one is within that margin. Signs are counted likewise. A percentage is null where the mean size is within the margin. Agreement between methods doesn't show that they're right.", "quantities": [{"quantity": "the harmonic wavenumber of the highest local vibrational mode of the defect's light atoms and their neighbours, in cm⁻¹", "methods_and_checks": ["Plane-wave PAW DFT in VASP, by finite displacements, in cells of 64 to 224 sites. Each method relaxes the defect itself, on one fixed lattice. A mode counts as local only outside the host's phonon bands, so a defect with none may still vibrate faster than one whose mode lies in a gap between them. Another method's value is for the mode that is highest in r²SCAN, though it may not be that method's own highest. It's r²SCAN's value times their ratio, which may be from a smaller cell or fewer k-points. A small v is a vacancy. For modes of heavier atoms, r²SCAN passed a check against 45 measured lines in semiconductors, with none in an oxide. It found no mode for one. Its harmonic values of the rest were 2.0% off on average and 9% at worst, and its changes between defects in one host were 8% off, with the right sign in 269 of the 270 that were over 3%. HSE06 was about 2% off, and PBEsol and RPBE 3 to 4% too low."], "members": [{"member": "0", "note": "In r²SCAN it lies 20% above the host's phonon bands. The light atom with the largest share is O (44%), which is nearest to O at 1.43 Å and Ge at 1.91 Å. Its form may be metastable in r²SCAN.", "r²SCAN": 970.0, "HSE06": 1080.0, "PBEsol": 934.0, "RPBE": 915.0}, {"member": "+1", "note": "In r²SCAN it lies 36% above the host's phonon bands. The light atom with the largest share is O (51%), which is nearest to O at 1.34 Å and Zr at 2.21 Å.", "r²SCAN": 1097.0, "PBEsol": 1059.0, "RPBE": 1031.0}, {"member": "+2", "note": "In r²SCAN it lies 10% above the host's phonon bands. The light atom with the largest share is O (47%), which is nearest to O at 1.47 Å and Zr at 2.20 Å.", "r²SCAN": 885.0, "HSE06": 978.0, "PBEsol": 876.0, "RPBE": 842.0}], "agreement": {"margin": 10.0, "all methods": {"on_each_member's_sign": {"agree": 3, "disagree": 0}, "on_each_pair's_order": {"agree": 3, "disagree": 0}}, "PBEsol against r²SCAN": {"on_each_member's_sign": {"agree": 3, "disagree": 0}, "on_each_pair's_order": {"agree": 3, "disagree": 0}, "mean_difference": -27.7, "mean_absolute_difference_as_percent_of_the_mean_size": 2.8, "mean_absolute_difference_in_changes_between_members_as_percent_of_their_mean_size": 13.7}, "RPBE against r²SCAN": {"on_each_member's_sign": {"agree": 3, "disagree": 0}, "on_each_pair's_order": {"agree": 3, "disagree": 0}, "mean_difference": -54.7, "mean_absolute_difference_as_percent_of_the_mean_size": 5.6, "mean_absolute_difference_in_changes_between_members_as_percent_of_their_mean_size": 10.8}, "HSE06 against r²SCAN": {"on_each_member's_sign": {"agree": 2, "disagree": 0}, "on_each_pair's_order": {"agree": 1, "disagree": 0}, "mean_difference": 102.0, "mean_absolute_difference_as_percent_of_the_mean_size": 10.9, "mean_absolute_difference_in_changes_between_members_as_percent_of_their_mean_size": 20.0}}}]}